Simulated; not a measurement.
{"formula": "BaCaAu", "space_group": "Pbca", "property": "orbital make-up of the electronic states", "method": {"name": "r²SCAN, with Löwdin's projections of the states", "program": "our DFT code", "known_error": "In our tests on 61 crystals, our DFT code and VASP agreed within 0.05 eV on a centre and 1 point on a share nine times in ten, but another choice of orbitals often changes a share by 10 to 60% of itself, and typically moves a centre by 0.1 eV, or by 0.3 for an early metal's d and 0.7 for a metal's p."}, "notes": ["Our DFT code projects the states on free atoms' orbitals, made orthogonal by Löwdin's method, and our own script averages over energy, so counts and shares are approximate.", "A shell's centre is the mean energy of the middle 80% of its filled states, over all its element's atoms, and its marks are the means around their 10% and 90% points. Its count includes its share of the bonds, so a formally empty shell has one too.", "Energies are from the Fermi level, and states are counted down to −12 eV, or −17 for Ba 5p. A shell may have gaps between its marks, so its centre is a mean and needn't be a level. Weight in a distant band can pull a mark far out, and the centre too.", "Densities of states are of both spins, and are converged to about 5%, except beside narrow peaks and in dips. Those at the Fermi level are averaged over about 0.1 eV, so beside a steep edge they take in its tail.", "The rest of the states lies in shells that aren't named, such as most elements' outer s, or in no orbital, as between the atoms. Most metals' empty p shells aren't projected on, so their neighbours' counts and shares take in part of that weight.", "The empty d shells of Ba and Ca are projected on for the shares, and not for the counts.", "The d shells of Ba and Ca are wide enough to take in part of the neighbours' states, so their weight at the Fermi level can be too high.", "These states are calculated without spin–orbit coupling, which would split Au 5d and Ba 5p."], "structure": {"cell": {"a": 7.481, "b": 14.56, "c": 7.975}, "sites": [["Ba", "8c", 0.1768, 0.1956, 0.0977], ["Ca", "8c", 0.0014, 0.5325, 0.7687], ["Au", "8c", 0.2292, 0.588, 0.4635]], "relaxed_in": "r²SCAN", "starting_structure": "a guess, made by putting other elements into another crystal's structure, and relaxing or resizing it with learned potentials"}, "values": {"filled_shells": {"Ba 5p": {"electrons_per_atom": 6.0, "centre_eV": -14.47, "lower_mark_eV": -14.7, "upper_mark_eV": -14.3}, "Au 5d": {"electrons_per_atom": 9.9, "centre_eV": -4.79, "lower_mark_eV": -4.9, "upper_mark_eV": -4.6}}, "states_at_the_fermi_level_per_eV_per_atom": 0.8, "mean_states_per_eV_per_atom_in_ranges_from_the_fermi_level": {"−1.5 to 0 eV": 0.58, "−0.3 to 0 eV": 0.74, "0 to 0.3 eV": 1.08, "0 to 1.5 eV": 1.1}, "shares_at_the_fermi_level_percent": {"Ba 5d": 47, "Ca 3d": 22, "Au 5d": 2, "the rest": 30}, "states_at_the_fermi_level_per_eV_per_atom_of_its_element": {"Ba 5d": 1.13, "Ca 3d": 0.53, "Au 5d": 0.038}}, "ground_state": {"method": "r²SCAN", "program": "our DFT code", "energy_above_hull_meV_per_atom": 11, "magnetic_order": "none"}, "notes_on_the_results": {"notes": ["Within 1.5 eV of the Fermi level the density of states, per eV and atom and averaged over about 0.1 eV, is highest (1.41) at +1.25 eV. Within 1.5 eV of the Fermi level it is lowest (0.27) at −0.65 eV."]}, "run_times": {"this_property": ["Our DFT code, r²SCAN single point with density of states, 2 runs (24 atoms, 75 k-points, 405-point k-mesh for the density of states): 3.8 to 3.9 min each on 16 vCPUs (Intel Xeon).", "Of these, the runs added for the analysis of the shells (methods run: r²SCAN) used 61 vCPU-minutes.", "Of these, the runs added for the analysis of the Fermi level (methods run: r²SCAN) used 62 vCPU-minutes.", "A calculation may also rest on runs that weren't added for it."]}}